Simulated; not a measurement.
{"property": "how strain changes a point defect's energies", "host": "fluorite-type CaF2", "formula": "CaF2", "defect": "a vacancy of F", "symbol": "v_F", "method": "Plane-wave PAW DFT in our DFT code, in a supercell of 120 sites with one k-point away from Γ, Gaussian smearing of 0.01 eV and no symmetry, at 0 K and without vibrations, dispersion or spin–orbit coupling. Each charge starts from its own lowest site, structure and spin, which a search of many sites, rebonded shapes and random moves had found in r²SCAN and HSE06, without strain and with an older build. HSE06 relaxed the atoms to 0.005 eV/Å without strain, and to 0.01 at each strain of the series. DD-r²SCAN and r²SCAN each moved the atoms again, without strain. Each method has its own lattice and elastic constants, and its cutoff's middle is 510 eV in HSE06, 570 eV in DD-r²SCAN and 570 eV in r²SCAN. DD-r²SCAN is a dielectric-dependent global hybrid on r²SCAN, whose 45.6% of exact exchange is the inverse of r²SCAN's optical permittivity. G₀W₀ gives only the slope of the host's gap, on r²SCAN's orbitals and lattice and among 4×4×4 k-points. Each relaxed cell was searched for lower electronic states, with an open shell's net spin held. A strained one starts from the unstrained structure and magnetic order, so another form may come lower under strain. Dipoles come from the stress less the perfect supercell's, averaged over the defect's own symmetry. Charged formation energies have Kumagai and Oba's correction, with r²SCAN's static permittivity and its slope in the strain. Their dipoles take the band edge's own slope, in place of the program's estimated offset.", "known_error": "Against measurements, and as a share of their mean size, HSE06 missed the volumes of 12 dopants in Si, Ge, GaAs and diamond by 20% on average, the pressure shifts of 16 levels in Si, Ge, GaAs and InP by 19%, and the traceless dipoles of 6 defects in Si and diamond by 26%, with every clear sign right. Most of those levels' shifts are largely the band's own. No other host was checked, and so no oxide or nitride.", "definitions": "Strain and stress are positive in tension. The conventional cell's a lies along x and its b in the plane of x and y, and tensors are listed as xx, yy, zz, yz, xz and xy. The elastic dipole is minus the formation energy's slope in the strain, with the atoms' chemical potentials fixed. The relaxation volume is that energy's slope in the pressure, where 1 Å³ is 6.24 meV/GPa. It's the crystal's change of volume at a fixed number of sites. An atom's listed neighbours are only its nearest, and may leave out bonds that are over about a tenth longer. So these volumes and the series leave out the new site that a vacancy's atom may take elsewhere, which its formation volume and enthalpy would include. A charged defect's values depend on where its electrons go, and have the Fermi level tied to the valence band's top unless they name the conduction band. Where a strain splits either edge, dipoles and slopes take its mean, while the series takes the highest valence state and the lowest conduction one. Under biaxial strain the crystal is a film on the named plane with a free face, and under uniaxial stress a bar along the named direction with free sides, both by linear elasticity.", "notes": ["All the methods share a supercell and k-point that needn't have the host's symmetry. Where an unpaired electron has nearly equal orbitals to choose from, that can pick one or turn the dipole."], "host_crystal": {"space_group": "Fm-3m", "a_b_c_Å": {"HSE06": [5.468, 5.468, 5.468], "DD-r²SCAN": [5.404, 5.404, 5.404], "r²SCAN": [5.438, 5.438, 5.438]}, "volume_per_atom_Å3": {"HSE06": 13.62, "DD-r²SCAN": 13.15, "r²SCAN": 13.4}, "bulk_modulus_GPa": {"HSE06": 83, "DD-r²SCAN": 95, "r²SCAN": 89}, "elastic_constants_in_HSE06_GPa": {"C11": 165, "C12": 43, "C44": 32}, "band_gap_eV": {"HSE06": 9.34, "DD-r²SCAN": 12.89, "r²SCAN": 8.03}, "gap_under_pressure_meV_per_GPa": {"HSE06": 76.0, "DD-r²SCAN": 70.9, "r²SCAN": 67.1, "G₀W₀": 65.9}, "dipole_to_add_per_unit_charge_for_the_conduction_band_in_HSE06_eV": [6.3, 6.3, 6.3, 0.0, 0.0, 0.0]}, "states": [{"charge": 1, "net_spin_μB": 0, "structure_in_HSE06": {"point_group_within_0.1_Å": "-43m", "in_words": "A site of F, which in the perfect crystal has 4 neighbours at a mean 2.37 Å, is empty, with 4 Ca at 2.54 to 2.55 Å from its middle.", "nearest_atoms_Å": ["Ca -1.47 -1.47 1.47", "Ca -1.47 1.47 -1.48", "Ca 1.47 -1.47 -1.47", "Ca 1.47 1.48 1.47"]}, "elastic_dipole_eV": {"HSE06": [0.3, 0.3, 0.3, 0.0, 0.0, 0.0], "DD-r²SCAN": [0.4, 0.4, 0.4, 0.0, 0.0, 0.0], "r²SCAN": [0.3, 0.3, 0.3, 0.0, 0.0, 0.0]}, "relaxation_volume_Å3": {"HSE06": 0.5, "DD-r²SCAN": 0.7, "r²SCAN": 0.6}, "relaxation_volume_with_the_Fermi_level_at_the_conduction_band_Å3": {"HSE06": 12.7, "DD-r²SCAN": 12.1, "r²SCAN": 11.3}, "slopes_of_the_formation_energy": {"meV_per_%_of_biaxial_strain": {"(0 0 1)": {"HSE06": -4, "DD-r²SCAN": -6, "r²SCAN": -5}}, "meV_per_%_of_strain_under_uniaxial_stress": {"[1 1 0]": {"HSE06": -1, "DD-r²SCAN": -2, "r²SCAN": -1}}}}, {"charge": 0, "net_spin_μB": 1, "structure_in_HSE06": {"point_group_within_0.04_Å": "-43m", "in_words": "A site of F, which in the perfect crystal has 4 neighbours at a mean 2.37 Å, is empty, with 4 Ca at 2.40 Å from its middle. The largest moments, in μB, are 0.18 on Ca, 0.18 on Ca, 0.18 on Ca and 0.18 on Ca.", "nearest_atoms_Å": ["Ca -1.38 -1.38 1.38", "Ca -1.38 1.38 -1.38", "Ca 1.38 1.38 1.38", "Ca 1.38 -1.38 -1.38"]}, "elastic_dipole_eV": {"HSE06": [0.6, 0.6, 0.6, 0.0, 0.0, 0.0], "DD-r²SCAN": [0.8, 0.8, 0.8, 0.0, 0.0, 0.0], "r²SCAN": [0.6, 0.6, 0.6, 0.0, 0.0, 0.0]}, "relaxation_volume_Å3": {"HSE06": 1.1, "DD-r²SCAN": 1.3, "r²SCAN": 1.1}, "slopes_of_the_formation_energy": {"meV_per_%_of_biaxial_strain": {"(0 0 1)": {"HSE06": -9, "DD-r²SCAN": -11, "r²SCAN": -9}}, "meV_per_%_of_strain_under_uniaxial_stress": {"[1 1 0]": {"HSE06": -2, "DD-r²SCAN": -3, "r²SCAN": -2}}}}, {"charge": -1, "net_spin_μB": 0, "structure_in_HSE06": {"point_group_within_0.1_Å": "-43m", "in_words": "A site of F, which in the perfect crystal has 4 neighbours at a mean 2.37 Å, is empty, with 4 Ca at 2.29 Å from its middle.", "nearest_atoms_Å": ["Ca -1.32 -1.32 1.32", "Ca -1.32 1.32 -1.32", "Ca 1.32 1.32 1.32", "Ca 1.32 -1.32 -1.32"]}, "elastic_dipole_eV": {"HSE06": [5.0, 5.0, 5.0, 0.0, 0.0, 0.0], "DD-r²SCAN": [5.4, 5.4, 5.4, 0.0, 0.0, 0.0], "r²SCAN": [4.8, 4.8, 4.8, 0.0, 0.0, 0.0]}, "relaxation_volume_Å3": {"HSE06": 9.7, "DD-r²SCAN": 9.1, "r²SCAN": 8.7}, "relaxation_volume_with_the_Fermi_level_at_the_conduction_band_Å3": {"HSE06": -2.5, "DD-r²SCAN": -2.3, "r²SCAN": -2.1}, "slopes_of_the_formation_energy": {"meV_per_%_of_biaxial_strain": {"(0 0 1)": {"HSE06": -74, "DD-r²SCAN": -77, "r²SCAN": -70}}, "meV_per_%_of_strain_under_uniaxial_stress": {"[1 1 0]": {"HSE06": -19, "DD-r²SCAN": -21, "r²SCAN": -18}}}}], "levels": [{"transition": "(+1/0)", "above_the_valence_band_eV": {"HSE06": 7.64, "DD-r²SCAN": 9.92, "r²SCAN": 6.45}, "growth_of_its_distance_from_the_valence_band_meV_per_GPa": {"HSE06": 4, "DD-r²SCAN": 3, "r²SCAN": 3}, "growth_of_its_distance_from_the_conduction_band_meV_per_GPa": {"HSE06": 72, "DD-r²SCAN": 67, "r²SCAN": 64}}, {"transition": "(0/-1)", "above_the_valence_band_eV": {"HSE06": 8.49, "DD-r²SCAN": 11.14, "r²SCAN": 7.5}, "growth_of_its_distance_from_the_valence_band_meV_per_GPa": {"HSE06": 53, "DD-r²SCAN": 49, "r²SCAN": 47}, "growth_of_its_distance_from_the_conduction_band_meV_per_GPa": {"HSE06": 23, "DD-r²SCAN": 22, "r²SCAN": 20}}], "agreement_of_the_methods": "Each of the defect's volumes and slopes has 3 methods. Of the 11 that aren't close to zero, they agree on every sign, and their range is a median 12% of the largest size. They agree on the order of the charges' volumes. With r²SCAN in VASP at 600 eV, on the same lattice, elastic constants and k-points, the relaxation volume of the charge 0 is 1.2 Å³ against 1.1, which differs by 1% of the host's volume per atom. Its dipole's components change by up to 0.1 eV and its principal values by 0.1, of at most 0.6.", "series_in_HSE06": {"hydrostatic_pressure": {"volume_change_%": [-1.5, 0.0, 1.5], "pressure_GPa": [1.3, 0.0, -1.21], "band_gap_eV": [9.437, 9.341, 9.246], "charge_+1": {"change_in_formation_energy_meV": [3, 0, -6], "the_same_at_the_conduction_band_meV": [100, 0, -101], "mean_distance_from_an_empty_site_of_F_to_its_neighbours_Å": [2.534, 2.548, 2.561]}, "charge_0": {"change_in_formation_energy_meV": [7, 0, -10], "mean_distance_from_an_empty_site_of_F_to_its_neighbours_Å": [2.381, 2.396, 2.411]}, "charge_-1": {"change_in_formation_energy_meV": [74, 0, -76], "mean_distance_from_an_empty_site_of_F_to_its_neighbours_Å": [2.272, 2.288, 2.305]}, "(+1/0)_above_the_valence_band_eV": [7.642, 7.638, 7.635], "(0/-1)_above_the_valence_band_eV": [8.557, 8.491, 8.424]}, "biaxial_strain_on_(0 0 1)": {"strain_%": [-2.0, -1.0, 0.0, 1.0, 2.0], "stress_GPa": [-3.94, -1.91, 0.0, 1.8, 3.49], "volume_change_per_unit_strain": 1.48, "band_gap_eV": [9.45, 9.402, 9.341, 9.188, 9.03], "rise_of_the_valence_top_beyond_its_mean_slope_meV": [63, 29, 0, 56, 113], "charge_+1": {"change_in_formation_energy_meV": [49, 28, 0, 46, 83], "the_same_at_the_conduction_band_meV": [158, 89, 0, -107, -228], "mean_distance_from_an_empty_site_of_F_to_its_neighbours_Å": [2.521, 2.534, 2.548, 2.561, 2.574]}, "charge_0": {"change_in_formation_energy_meV": [4, 5, 0, -11, -29], "mean_distance_from_an_empty_site_of_F_to_its_neighbours_Å": [2.365, 2.381, 2.396, 2.412, 2.43]}, "charge_-1": {"change_in_formation_energy_meV": [71, 41, 0, -132, -273], "mean_distance_from_an_empty_site_of_F_to_its_neighbours_Å": [2.256, 2.272, 2.288, 2.305, 2.322]}, "(+1/0)_above_the_valence_band_eV": [7.593, 7.615, 7.638, 7.581, 7.526], "(0/-1)_above_the_valence_band_eV": [8.558, 8.527, 8.491, 8.37, 8.247]}, "uniaxial_stress_along_[1 1 0]": {"strain_%": [-1.0, 0.0, 1.0], "stress_GPa": [-0.98, 0.0, 0.94], "volume_change_per_unit_strain": 0.38, "band_gap_eV": [9.358, 9.341, 9.302], "rise_of_the_valence_top_beyond_its_mean_slope_meV": [7, 0, 14], "charge_+1": {"change_in_formation_energy_meV": [7, 0, 11], "the_same_at_the_conduction_band_meV": [25, 0, -28], "mean_distance_from_an_empty_site_of_F_to_its_neighbours_Å": [2.544, 2.548, 2.551]}, "charge_0": {"change_in_formation_energy_meV": [2, 0, -2], "mean_distance_from_an_empty_site_of_F_to_its_neighbours_Å": [2.392, 2.396, 2.4]}, "charge_-1": {"change_in_formation_energy_meV": [13, 0, -34], "mean_distance_from_an_empty_site_of_F_to_its_neighbours_Å": [2.284, 2.288, 2.292]}, "(+1/0)_above_the_valence_band_eV": [7.632, 7.638, 7.624], "(0/-1)_above_the_valence_band_eV": [8.502, 8.491, 8.459]}}, "run_times": ["HSE06 relaxation and search for lower states of the perfect supercell, in our DFT code (120 atoms): 22 s on one H200.", "HSE06 relaxation and search for lower states, in our DFT code, 3 runs (119 atoms): 24 to 33 s each on one H200.", "HSE06 relaxations and searches for lower states under strain of the perfect supercell, in our DFT code, 3 runs (120 atoms): 42 to 56 s each on one H200.", "HSE06 relaxations and searches for lower states under strain, in our DFT code, 3 runs (119 atoms): 96 to 132 s each on one H200.", "DD-r²SCAN relaxation and search for lower states of the perfect supercell, in our DFT code (120 atoms): 37 s on one H200.", "DD-r²SCAN relaxation and search for lower states, in our DFT code, 3 runs (119 atoms): 30 to 35 s each on one H200.", "r²SCAN relaxation and search for lower states of the perfect supercell, in our DFT code (120 atoms): 142 s on 8 vCPUs (AMD EPYC).", "r²SCAN relaxation and search for lower states, in our DFT code, 3 runs (119 atoms): 107 to 250 s each on 8 vCPUs (Intel Xeon)."]}